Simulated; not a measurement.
{"formula": "NaPaS3", "space_group": "R-3", "property": "orbital make-up of the electronic states", "method": {"name": "r²SCAN+rVV10, with Löwdin's projections of the states", "program": "our DFT code", "known_error": "In our tests on 61 crystals, our DFT code and VASP agreed within 0.05 eV on a centre and 1 point on a share nine times in ten, but another choice of orbitals often changes a share by 10 to 60% of itself, and typically moves a centre by 0.1 eV, or by 0.3 for an early metal's d and 0.7 for a metal's p."}, "notes": ["Our DFT code projects the states on free atoms' orbitals, made orthogonal by Löwdin's method, and our own script averages over energy, so counts and shares are approximate.", "A shell's centre is the mean energy of the middle 80% of its filled states, over all its element's atoms, and its marks are the means around their 10% and 90% points. Its count includes its share of the bonds, so a formally empty shell has one too.", "Energies are from the valence-band top, and states are counted down to −12 eV, or −17 for Pa 6d and S 3p. A shell may have gaps between its marks, so its centre is a mean and needn't be a level. Weight in a distant band can pull a mark far out, and the centre too.", "In reality the 5f states of Pa are much changed by spin–orbit coupling and by correlation, which are left out, so their figures are only a rough guide.", "The shares of the highest filled and the lowest empty state are means over any states that are degenerate with them. Those within 0.3 eV can differ, since a flatter band nearby can outweigh that state.", "The rest of the states lies in shells that aren't named, such as most elements' outer s, or in no orbital, as between the atoms. Most metals' empty p shells aren't projected on, so their neighbours' counts and shares take in part of that weight.", "The d shell of Pa is wide enough to take in part of the neighbours' states, so its weight in the filled states can be too high.", "The remaining notes are on the crystal's structure and ground state.", "Few compounds of Pa have been made, so a missing competing phase is likelier than usual.", "The gap in r²SCAN+rVV10 is typically 20 to 30% too narrow, by our tests.", "With spin–orbit coupling a gap in r²SCAN+rVV10 is usually too narrow, so it needn't be nearer the real one than the gap without."], "values": {"filled_shells": {"Pa 6d": {"electrons_per_atom": 2.7, "centre_eV": null, "lower_mark_eV": null, "upper_mark_eV": -1.0}, "Pa 5f": {"electrons_per_atom": 1.6, "centre_eV": -0.72, "lower_mark_eV": -3.0, "upper_mark_eV": -0.2}, "S 3p": {"electrons_per_atom": 4.5, "centre_eV": -1.22, "lower_mark_eV": -2.5, "upper_mark_eV": -0.2}}, "shares_within_0.3_eV_of_the_valence_band_top_percent": {"S 3p": 83, "Pa 5f": 13, "Pa 6d": 2, "the rest": 3}, "shares_within_0.3_eV_of_the_conduction_band_bottom_percent": {"Pa 5f": 94, "Pa 6d": 2, "S 3p": 2, "the rest": 2}, "shares_of_the_highest_filled_state_percent": {"S 3p": 94, "Pa 5f": 2, "the rest": 4}, "shares_of_the_lowest_empty_state_percent": {"Pa 5f": 98, "S 3p": 1, "the rest": 1}}, "structure": {"cell": {"a": 6.966, "c": 18.548}, "sites": [["Na", "6c", 0, 0, 0.1364], ["Pa", "6c", 0, 0, 0.3395], ["S", "18f", 0.0126, 0.3829, 0.9205]], "relaxed_in": "r²SCAN+rVV10", "starting_structure": "a guess, made by putting other elements into another crystal's structure, and relaxing or resizing it with learned potentials"}, "ground_state": {"method": "r²SCAN+rVV10", "program": "our DFT code", "energy_above_hull_meV_per_atom": 18, "magnetic_order": "none"}, "notes_on_the_results": {"notes": ["Part of Pa 6d lies far down, among the s bands, which pull its lower mark down to −11.1 eV, and can pull its centre too, which comes out at −3.49 eV, so neither is given as a value."]}, "run_times": {"this_property": ["Our DFT code, r²SCAN+rVV10 single point with density of states (10 atoms, 5×5×5 k-mesh, 10×10×10 k-mesh for the density of states): 34 s on 16 vCPUs (Intel Xeon)."]}}